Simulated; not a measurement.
{"material": "P6₃/mmc Mg(10-10) on C2/c BeP₂(11-1)", "family": "metals on semiconductors and insulators", "design": {"substrate": "BeP2", "film": "Mg", "fit": 1}, "method": "One abrupt interface between two stoichiometric slabs in vacuum, at 0 K, with the film strained to the substrate. Indices are on the axes of each space group's standard setting. Each crystal was relaxed beforehand in r²SCAN+rVV10 in VASP. The learned potential PET-MAD ranked its faces and endings, and with D3 chose the arrangement, and but for magnetic metals and some other magnets set the film's thinning and inner displacements and each slab's far face, which DFT holds as they are. r²SCAN+rVV10 in our DFT code (PAW, 480 eV, dipole correction) relaxed up to 6 Å on each side of the interface, and the same atoms of each slab alone, for up to three pairs of endings. The values are those of the pair with the highest work of separation less the cost of its two cuts, which is the potential's less what the bare slabs gain in DFT. Band edges are those of the unstrained bulk crystals in HSE06, plus any spin–orbit shift from r²SCAN in VASP, lined up by the atoms' potentials in each slab's middle, and followed to the interface along any field there.", "check_against_measurements": {"summary": "The barriers were compared with published measurements on 249 pairs, whatever face was measured and with a pair's two barriers related by its measured gap, and were 0.45 eV off for electrons and 0.53 for holes (root mean square), with the largest misses on wide gaps. Their differences between two substrates under one metal beat predicting none, though for electrons only narrowly without the gaps of over 5 eV, but those between two metals on one substrate didn't: they were 0.44 eV off against 0.38, though 70% of those measured at 0.2 eV or more had the right sign. The works were compared with those of 62 pairs, mostly from liquid drops on ceramics or glass and then raised by 28% (the median by which the solid metals' calculated surface energies exceed their liquids' measured surface tensions), and were 0.76 J/m² too high on average, most of all on nitrides, SiC and diamond, and their differences were worse than predicting none (1.04 against 0.54 J/m²). The dipole is unchecked. Where two metals' barriers were calculated to differ by 0.65 eV or more, the measured difference was typically a third of that, so a ranking of metals is the calculation's, and may not hold in real contacts. The 25 electron barriers that were calculated at 0.6 eV or less, with 1.5 eV or more for holes, were 0.5 eV too low on average. About a fifth of the library was added after this comparison: most of its magnets, ordered alloys and semimetals, every crystal of over 24 atoms, and those with Pr, Nd or a noble gas. Eleven electron barriers with those metals, seven of them Cr's, were then 0.77 eV off, or 0.43 without Cr on BN, which was 2.2 eV too low. Three more were stopped unfinished.", "properties": {"electron barrier": {"bar": "missed, with an error in a change of substrate of 0.63 eV, against a bar of 0.40 and 1.31 for predicting no change", "least_change_taken_as_resolved": "0.65 eV"}, "hole barrier": {"bar": "missed, with an error in a change of substrate of 0.80 eV, against a bar of 0.40 and 1.71 for predicting no change", "least_change_taken_as_resolved": "0.8 eV"}}, "failed": {"a barrier's change between two metals on one substrate": "an error of 0.44 eV, against a bar of 0.40 and 0.38 for predicting no change", "work of separation": "an error in a change of 1.04 J/m², against a bar of 0.45 and 0.54 for predicting no change"}}, "known_limit": "Against measurements of liquid metals on crystals with a gap, this method's works of separation did worse than predicting no change. They are those of ideal, clean faces, and can be many times the measured ones, above all on diamond, SiC and nitrides.", "warnings": ["Nothing tests how far the two crystals would react in time, or whether this interface could be grown. Other faces, endings or oxygen contents can give very different values."], "substrate": {"formula": "BeP2", "space_group": "C2/c", "lattice_lengths_A": [10.013, 10.014, 7.905], "face": "(11-1)", "cells_in_the_ending": 1, "outer_planes_before_relaxing": "Be₃P₃, BeP₅ at 0.8 Å, BeP₅ at 2.9 Å", "on_the_relaxed_bare_face": "each element's outermost atom lies at a depth of 0.0 Å for P and 0.6 Å for Be", "hse06_gap_eV": 1.55, "r2scan_rvv10_gap_without_spin_orbit_coupling_eV": 1.04, "spin_orbit_coupling_included": false, "bare_ionisation_energy_eV": 5.45, "bare_electron_affinity_eV": 3.9}, "film": {"formula": "Mg", "space_group": "P6_3/mmc", "lattice_lengths_A": [3.142, 3.142, 5.236], "face": "(10-10)", "cells_in_the_ending": 1, "outer_planes_before_relaxing": "Mg, Mg at 0.9 Å, Mg at 2.7 Å", "note": "The lattice lengths are the unstrained crystal's, and the bare levels the strained film's.", "bare_work_function_eV": 3.65}, "fit": "8 cells of Mg(10-10) on 2 of BeP₂(11-1), with [1-216] along [101], in 130.2 Å² and 272 atoms; the film is strained by +1.8% and −2.9% in the plane and +0.1% along its normal", "values": {"electron_barrier_eV": 0.59, "hole_barrier_eV": 0.96, "work_of_separation_J_per_m2": 1.09, "shortest_distance_across_A": 2.48, "interface_dipole_eV": -0.84}, "standard_errors": {}, "definitions": {"electron_barrier_eV": "The substrate's conduction edge less the Fermi level.", "hole_barrier_eV": "The Fermi level less the substrate's valence edge.", "work_of_separation_J_per_m2": "The energy to part the interface into two relaxed slabs, with the film still strained.", "shortest_distance_across_A": "The shortest distance between an atom of the substrate and one of the film.", "interface_dipole_eV": "How far joining raises the film's levels against the substrate's, from where a common vacuum level puts them."}, "search": ["the learned potential PET-MAD, with D3's dispersion, relaxed 32 placings, and has a work of separation of 1.19 J/m² for this one", "BeP₂ ends, before relaxing and in one cell of its face, in Be₃P₃, BeP₅ at 0.8 Å, BeP₅ at 2.9 Å", "Mg ends, before relaxing and in one cell of its face, in Mg, Mg at 0.9 Å, Mg at 2.7 Å"], "other_endings": [], "bonding": "shortest distance across 2.48 Å (Mg–P, the film's atom first); contacts within 1.17 times their covalent radii and 0.7 Å of both atoms' shortest: Mg–P 6.9 per nm² at 2.48–2.88 Å, Mg–Be 3.1 per nm² at 2.63–2.75 Å", "structure": {"cell_A": [[-5.315, 9.193, 0.0], [-8.847, -9.193, 0.0], [0.0, 0.0, 48.0]], "symbols": "P Be P P Be Be P P P P P Be Be P P P P P Be Be P P Be P P Be P P Be Be P P P P P Be Be P P P P P Be Be P P Be P P Be P P Be Be P P P P P Be Be P P P P P Be Be P P Be P P Be P P Be Be P P P P P Be Be P P P P P Be Be P P Be P P Be P P Be Be P P P P P Be Be P P P P P Be Be P P Be P P Be P P Be Be P P P P P Be Be P P P P P Be Be P P Be P P Be P P Be Be P P P P P Be Be P P P P P Be Be P P Be P P Be P P Be Be P P P P P Be Be P P P P P Be Be P P Be P Mg Mg Mg Mg Mg Mg Mg Mg Mg Mg Mg Mg Mg Mg Mg Mg Mg Mg Mg Mg Mg Mg Mg Mg Mg Mg Mg Mg Mg Mg Mg Mg Mg Mg Mg Mg Mg Mg Mg Mg Mg Mg Mg Mg Mg Mg Mg Mg Mg Mg Mg Mg Mg Mg Mg Mg Mg Mg Mg Mg Mg Mg Mg Mg Mg Mg Mg Mg Mg Mg Mg Mg Mg Mg Mg Mg Mg Mg Mg Mg", "substrate_atoms": 192, "positions_from_the_learned_potential_A": [[-8.82, -2.09, 6.56], [-10.64, -5.07, 7.16], [-12.46, -2.12, 6.56], [-5.34, 4.03, 6.56], [-3.58, 0.93, 7.25], [-8.85, -8.27, 7.25], [-3.6, 3.04, 7.46], [-8.83, -6.16, 7.47], [-8.87, -0.11, 7.48], [-10.63, -3.01, 7.39], [-12.41, -0.15, 7.46], [-5.34, 6.04, 7.43], [-10.63, -3.08, 9.56], [-3.58, 3.06, 9.69], [-5.33, 6.08, 9.58], [-8.83, -6.18, 9.7], [-8.83, -0.02, 9.72], [-12.42, -0.04, 9.71], [-1.8, 2.08, 10.33], [-5.3, 2.05, 10.37], [-10.62, -1.11, 10.39], [-3.53, 5.12, 10.41], [-5.33, 8.05, 10.4], [-8.89, -4.1, 10.41], [-1.74, 2.02, 12.52], [-10.62, -0.97, 12.52], [-5.35, 2.01, 12.53], [-5.33, 8.18, 12.55], [-3.57, 5.04, 12.59], [-8.84, -4.16, 12.6], [-12.37, -2.07, 13.23], [-8.89, -2.08, 13.25], [-10.64, -5.1, 13.27], [-3.54, 1.02, 13.28], [-5.31, 4.06, 13.28], [-8.86, -8.22, 13.32], [-3.54, 1.04, 15.39], [-12.41, -2.06, 15.43], [-8.86, -8.2, 15.44], [-8.84, -2.08, 15.45], [-10.59, -5.1, 15.47], [-5.35, 4.07, 15.48], [-10.64, -3.02, 16.12], [-5.3, 6.16, 16.13], [-3.54, 3.02, 16.16], [-5.28, 0.0, 16.19], [-8.86, -6.22, 16.19], [-8.89, -0.01, 16.2], [-10.59, -3.08, 18.29], [-3.54, 3.13, 18.3], [-5.35, 6.1, 18.3], [-8.86, -6.11, 18.33], [-12.42, -0.05, 18.36], [-8.83, -0.07, 18.38], [-5.29, 2.03, 19.01], [-1.81, 2.01, 19.03], [-10.64, -1.01, 19.04], [-3.54, 5.11, 19.06], [-5.31, 8.16, 19.06], [-8.86, -4.13, 19.1], [-3.54, 5.13, 21.17], [-5.33, 2.04, 21.21], [-8.86, -4.11, 21.21], [-1.76, 2.01, 21.23], [-10.59, -1.01, 21.24], [-5.35, 8.17, 21.26], [-3.56, 1.07, 21.89], [-8.83, -8.13, 21.91], [-12.38, -2.08, 21.94], [-5.28, 4.1, 21.96], [-8.86, -2.12, 21.97], [-10.66, -5.11, 21.98], [-3.51, 1.02, 24.06], [-12.37, -1.96, 24.08], [-8.86, -8.18, 24.1], [-8.87, -1.99, 24.12], [-5.34, 4.05, 24.13], [-10.59, -5.17, 24.15], [-5.27, 6.12, 24.77], [-10.65, -3.09, 24.8], [-3.56, 3.09, 24.78], [-5.29, 0.01, 24.86], [-8.83, -6.12, 24.86], [-8.88, 0.01, 24.88], [-5.27, 0.03, 26.99], [-5.34, 6.13, 27.0], [-8.91, 0.06, 27.02], [-10.61, -3.09, 27.05], [-3.49, 3.1, 27.01], [-8.91, -6.1, 27.09], [-3.59, 5.17, 27.65], [-8.82, -4.04, 27.69], [-5.32, 2.06, 27.75], [-5.28, 8.21, 27.67], [-1.8, 1.98, 27.84], [-10.64, -1.02, 27.87], [-7.06, 7.1, 6.56], [-8.87, 4.13, 7.16], [-5.38, -2.12, 6.56], [-7.11, -5.17, 6.56], [-10.66, 0.93, 7.25], [-7.09, 0.93, 7.25], [-10.68, 3.04, 7.46], [-7.06, 3.03, 7.47], [-1.79, -0.11, 7.48], [-3.55, -3.01, 7.39], [-5.33, -0.15, 7.46], [-7.1, -3.16, 7.43], [-3.55, -3.08, 9.56], [-10.66, 3.06, 9.69], [-7.1, -3.12, 9.58], [-7.06, 3.02, 9.7], [-1.75, -0.02, 9.72], [-5.34, -0.04, 9.71], [-8.88, 2.08, 10.33], [-7.06, -7.15, 10.37], [-3.54, -1.11, 10.39], [-5.29, -4.07, 10.41], [-7.09, -1.15, 10.4], [-7.12, 5.1, 10.41], [-8.82, 2.02, 12.52], [-3.54, -0.97, 12.52], [-7.11, -7.19, 12.53], [-7.09, -1.01, 12.55], [-5.34, -4.15, 12.59], [-7.07, 5.03, 12.6], [-5.29, -2.07, 13.23], [-7.12, 7.11, 13.25], [-8.87, 4.09, 13.27], [-10.62, 1.02, 13.28], [-7.07, -5.13, 13.28], [-7.09, 0.97, 13.32], [-10.62, 1.04, 15.39], [-5.33, -2.06, 15.43], [-7.09, 0.99, 15.44], [-7.07, 7.11, 15.45], [-8.83, 4.09, 15.47], [-7.11, -5.12, 15.48], [-3.56, -3.02, 16.12], [-7.06, -3.04, 16.13], [-10.62, 3.02, 16.16], [-12.37, 0.0, 16.19], [-7.09, 2.98, 16.19], [-1.81, -0.01, 16.2], [-3.51, -3.08, 18.29], [-10.62, 3.13, 18.3], [-7.11, -3.09, 18.3], [-7.09, 3.08, 18.33], [-5.34, -0.05, 18.36], [-1.75, -0.07, 18.38], [-7.05, -7.16, 19.01], [-8.89, 2.01, 19.03], [-3.56, -1.01, 19.04], [-5.3, -4.08, 19.06], [-7.07, -1.03, 19.06], [-7.09, 5.07, 19.1], [-5.31, -4.06, 21.17], [-7.09, -7.15, 21.21], [-7.09, 5.09, 21.21], [-8.84, 2.01, 21.23], [-3.51, -1.01, 21.24], [-7.11, -1.02, 21.26], [-10.64, 1.07, 21.89], [-7.06, 1.06, 21.91], [-5.3, -2.08, 21.94], [-7.05, -5.1, 21.96], [-7.09, 7.07, 21.97], [-8.89, 4.08, 21.98], [-10.58, 1.06, 24.07], [-5.29, -1.96, 24.08], [-7.11, 1.0, 24.09], [-7.08, 7.2, 24.11], [-7.11, -5.13, 24.15], [-8.82, 4.04, 24.15], [-7.06, -3.05, 24.76], [-3.55, -3.07, 24.79], [-10.63, 3.13, 24.83], [-12.36, 0.02, 24.85], [-7.07, 3.06, 24.82], [-1.78, -0.0, 24.86], [-12.36, 0.06, 26.97], [-7.12, -3.04, 26.98], [-1.79, 0.02, 26.99], [-3.52, -3.1, 27.03], [-10.58, 3.15, 27.08], [-7.14, 3.07, 27.03], [-5.36, -3.94, 27.63], [-7.05, 5.09, 27.64], [-7.07, -7.13, 27.73], [-7.09, -0.96, 27.72], [-8.85, 2.03, 27.88], [-3.53, -1.03, 27.87], [-5.47, -2.33, 41.44], [-7.8, 6.28, 40.66], [-4.37, -1.18, 38.75], [-6.69, 7.44, 37.89], [-5.47, -2.33, 36.04], [-7.8, 6.29, 35.13], [-4.4, -1.2, 33.26], [-6.73, 7.4, 32.47], [-5.49, -2.46, 30.5], [-7.83, 6.35, 29.79], [-9.24, 1.11, 41.44], [-6.25, 0.54, 40.66], [-8.13, 2.27, 38.75], [-5.14, 1.69, 37.89], [-9.24, 1.12, 36.04], [-6.25, 0.54, 35.13], [-8.08, 2.29, 33.28], [-5.14, 1.7, 32.38], [-9.15, 1.18, 30.61], [-6.23, 0.5, 29.8], [-7.68, -4.63, 41.44], [-10.01, 3.99, 40.66], [-6.58, -3.48, 38.75], [-8.91, 5.14, 37.89], [-7.69, -4.63, 36.04], [-10.01, 3.99, 35.13], [-6.6, -3.46, 33.27], [-8.89, 5.13, 32.44], [-7.69, -4.62, 30.4], [-9.95, 3.91, 29.78], [-11.45, -1.18, 41.44], [-8.46, -1.76, 40.66], [-10.34, -0.03, 38.75], [-7.35, -0.6, 37.89], [-11.45, -1.18, 36.04], [-8.46, -1.75, 35.13], [-10.33, -0.01, 33.26], [-7.37, -0.63, 32.4], [-11.39, -1.23, 30.52], [-8.52, -1.81, 29.72], [-9.9, -6.93, 41.44], [-12.22, 1.69, 40.66], [-8.79, -5.78, 38.75], [-11.12, 2.84, 37.89], [-9.9, -6.92, 36.04], [-12.23, 1.69, 35.13], [-8.77, -5.76, 33.25], [-11.07, 2.92, 32.51], [-9.91, -6.95, 30.6], [-12.17, 1.66, 30.15], [-4.81, 5.71, 41.44], [-10.67, -4.06, 40.66], [-12.55, -2.33, 38.75], [-9.57, -2.9, 37.89], [-4.81, 5.72, 36.04], [-10.67, -4.05, 35.13], [-12.57, -2.35, 33.24], [-9.58, -2.91, 32.41], [-4.77, 5.68, 30.36], [-10.64, -4.15, 29.72], [-3.26, -0.04, 41.44], [-5.59, 8.58, 40.66], [-2.16, 1.12, 38.75], [-13.33, 0.54, 37.89], [-3.26, -0.03, 36.04], [-5.59, 8.59, 35.13], [-2.17, 1.11, 33.31], [-13.33, 0.54, 32.58], [-3.26, -0.04, 30.54], [-5.54, 8.61, 30.1], [-7.02, 3.41, 41.44], [-4.04, 2.84, 40.66], [-5.92, 4.56, 38.75], [-2.93, 3.99, 37.89], [-7.03, 3.42, 36.04], [-4.04, 2.84, 35.13], [-5.9, 4.55, 33.22], [-2.91, 3.99, 32.46], [-7.0, 3.47, 30.3], [-3.92, 2.85, 29.8]], "relaxed_positions_A": [[-8.82, -2.09, 6.56], [-10.64, -5.07, 7.16], [-12.46, -2.12, 6.56], [-5.34, 4.03, 6.56], [-3.58, 0.93, 7.25], [-8.85, -8.27, 7.25], [-3.6, 3.04, 7.46], [-8.83, -6.16, 7.47], [-8.87, -0.11, 7.48], [-10.63, -3.01, 7.39], [-12.41, -0.15, 7.46], [-5.34, 6.04, 7.43], [-10.63, -3.08, 9.56], [-3.58, 3.06, 9.69], [-5.33, 6.08, 9.58], [-8.83, -6.18, 9.7], [-8.83, -0.02, 9.72], [-12.42, -0.04, 9.71], [-1.8, 2.08, 10.33], [-5.3, 2.05, 10.37], [-10.62, -1.11, 10.39], [-3.53, 5.12, 10.41], [-5.33, 8.05, 10.4], [-8.89, -4.1, 10.41], [-1.74, 2.02, 12.52], [-10.62, -0.97, 12.52], [-5.35, 2.01, 12.53], [-5.33, 8.18, 12.55], [-3.57, 5.04, 12.59], [-8.84, -4.16, 12.6], [-12.37, -2.07, 13.23], [-8.89, -2.08, 13.25], [-10.64, -5.1, 13.27], [-3.54, 1.02, 13.28], [-5.31, 4.06, 13.28], [-8.86, -8.22, 13.32], [-3.54, 1.04, 15.39], [-12.41, -2.06, 15.43], [-8.86, -8.2, 15.44], [-8.84, -2.08, 15.45], [-10.59, -5.1, 15.47], [-5.35, 4.07, 15.48], [-10.64, -3.02, 16.12], [-5.3, 6.16, 16.13], [-3.54, 3.02, 16.16], [-5.28, 0.0, 16.19], [-8.86, -6.22, 16.19], [-8.89, -0.01, 16.2], [-10.59, -3.08, 18.29], [-3.54, 3.13, 18.3], [-5.35, 6.1, 18.3], [-8.86, -6.11, 18.33], [-12.42, -0.05, 18.36], [-8.83, -0.07, 18.38], [-5.29, 2.03, 19.01], [-1.81, 2.01, 19.03], [-10.64, -1.01, 19.04], [-3.54, 5.11, 19.06], [-5.31, 8.16, 19.06], [-8.86, -4.13, 19.1], [-3.54, 5.13, 21.17], [-5.33, 2.04, 21.21], [-8.86, -4.11, 21.21], [-1.76, 2.01, 21.23], [-10.59, -1.01, 21.24], [-5.35, 8.17, 21.26], [-3.56, 1.07, 21.89], [-8.83, -8.13, 21.91], [-12.38, -2.08, 21.94], [-5.28, 4.1, 21.96], [-8.86, -2.12, 21.97], [-10.66, -5.11, 21.98], [-3.51, 1.02, 24.05], [-12.38, -1.97, 24.08], [-8.87, -8.19, 24.09], [-8.86, -2.0, 24.11], [-5.33, 4.04, 24.13], [-10.58, -5.17, 24.14], [-5.27, 6.12, 24.77], [-10.65, -3.09, 24.78], [-3.55, 3.09, 24.77], [-5.29, 0.01, 24.86], [-8.83, -6.13, 24.86], [-8.88, -0.01, 24.88], [-5.26, 0.03, 26.98], [-5.33, 6.12, 27.0], [-8.91, 0.05, 27.0], [-10.61, -3.11, 27.02], [-3.5, 3.1, 27.0], [-8.9, -6.1, 27.1], [-3.58, 5.16, 27.65], [-8.82, -4.04, 27.69], [-5.31, 2.05, 27.74], [-5.28, 8.21, 27.65], [-1.8, 1.99, 27.81], [-10.64, -1.05, 27.86], [-7.06, 7.1, 6.56], [-8.87, 4.13, 7.16], [-5.38, -2.12, 6.56], [-7.11, -5.17, 6.56], [-10.66, 0.93, 7.25], [-7.09, 0.93, 7.25], [-10.68, 3.04, 7.46], [-7.06, 3.03, 7.47], [-1.79, -0.11, 7.48], [-3.55, -3.01, 7.39], [-5.33, -0.15, 7.46], [-7.1, -3.16, 7.43], [-3.55, -3.08, 9.56], [-10.66, 3.06, 9.69], [-7.1, -3.12, 9.58], [-7.06, 3.02, 9.7], [-1.75, -0.02, 9.72], [-5.34, -0.04, 9.71], [-8.88, 2.08, 10.33], [-7.06, -7.15, 10.37], [-3.54, -1.11, 10.39], [-5.29, -4.07, 10.41], [-7.09, -1.15, 10.4], [-7.12, 5.1, 10.41], [-8.82, 2.02, 12.52], [-3.54, -0.97, 12.52], [-7.11, -7.19, 12.53], [-7.09, -1.01, 12.55], [-5.34, -4.15, 12.59], [-7.07, 5.03, 12.6], [-5.29, -2.07, 13.23], [-7.12, 7.11, 13.25], [-8.87, 4.09, 13.27], [-10.62, 1.02, 13.28], [-7.07, -5.13, 13.28], [-7.09, 0.97, 13.32], [-10.62, 1.04, 15.39], [-5.33, -2.06, 15.43], [-7.09, 0.99, 15.44], [-7.07, 7.11, 15.45], [-8.83, 4.09, 15.47], [-7.11, -5.12, 15.48], [-3.56, -3.02, 16.12], [-7.06, -3.04, 16.13], [-10.62, 3.02, 16.16], [-12.37, 0.0, 16.19], [-7.09, 2.98, 16.19], [-1.81, -0.01, 16.2], [-3.51, -3.08, 18.29], [-10.62, 3.13, 18.3], [-7.11, -3.09, 18.3], [-7.09, 3.08, 18.33], [-5.34, -0.05, 18.36], [-1.75, -0.07, 18.38], [-7.05, -7.16, 19.01], [-8.89, 2.01, 19.03], [-3.56, -1.01, 19.04], [-5.3, -4.08, 19.06], [-7.07, -1.03, 19.06], [-7.09, 5.07, 19.1], [-5.31, -4.06, 21.17], [-7.09, -7.15, 21.21], [-7.09, 5.09, 21.21], [-8.84, 2.01, 21.23], [-3.51, -1.01, 21.24], [-7.11, -1.02, 21.26], [-10.64, 1.07, 21.89], [-7.06, 1.06, 21.91], [-5.3, -2.08, 21.94], [-7.05, -5.1, 21.96], [-7.09, 7.07, 21.97], [-8.89, 4.08, 21.98], [-10.58, 1.04, 24.06], [-5.3, -1.97, 24.08], [-7.11, 0.99, 24.09], [-7.08, 7.19, 24.1], [-7.1, -5.15, 24.14], [-8.82, 4.03, 24.15], [-7.05, -3.07, 24.76], [-3.56, -3.08, 24.78], [-10.63, 3.12, 24.82], [-12.36, 0.01, 24.84], [-7.07, 3.06, 24.83], [-1.78, -0.01, 24.85], [-12.36, 0.04, 26.94], [-7.11, -3.05, 26.98], [-1.79, 0.03, 26.96], [-3.52, -3.1, 27.02], [-10.58, 3.14, 27.07], [-7.14, 3.06, 27.05], [-5.35, -3.96, 27.63], [-7.05, 5.09, 27.64], [-7.07, -7.15, 27.7], [-7.08, -0.98, 27.69], [-8.86, 2.02, 27.86], [-3.52, -1.03, 27.85], [-5.49, -2.34, 41.54], [-7.82, 6.28, 40.76], [-4.38, -1.18, 38.85], [-6.71, 7.44, 37.99], [-5.49, -2.33, 36.14], [-7.82, 6.29, 35.23], [-4.41, -1.2, 33.37], [-6.74, 7.4, 32.53], [-5.52, -2.47, 30.57], [-7.84, 6.34, 29.82], [-9.25, 1.11, 41.54], [-6.26, 0.54, 40.76], [-8.15, 2.26, 38.85], [-5.16, 1.69, 37.99], [-9.25, 1.12, 36.14], [-6.27, 0.54, 35.23], [-8.11, 2.26, 33.39], [-5.15, 1.69, 32.45], [-9.15, 1.16, 30.63], [-6.23, 0.48, 29.82], [-7.7, -4.64, 41.54], [-10.03, 3.98, 40.76], [-6.59, -3.48, 38.85], [-8.92, 5.14, 37.99], [-7.7, -4.63, 36.14], [-10.03, 3.99, 35.23], [-6.61, -3.47, 33.38], [-8.9, 5.13, 32.51], [-7.71, -4.63, 30.43], [-9.97, 3.91, 29.81], [-11.46, -1.19, 41.54], [-8.48, -1.76, 40.76], [-10.36, -0.04, 38.85], [-7.37, -0.61, 37.99], [-11.46, -1.18, 36.14], [-8.48, -1.76, 35.23], [-10.35, -0.02, 33.37], [-7.39, -0.65, 32.45], [-11.39, -1.23, 30.57], [-8.51, -1.82, 29.71], [-9.91, -6.93, 41.54], [-12.24, 1.68, 40.76], [-8.81, -5.78, 38.85], [-11.13, 2.84, 37.99], [-9.91, -6.93, 36.14], [-12.24, 1.69, 35.23], [-8.79, -5.77, 33.35], [-11.09, 2.9, 32.57], [-9.93, -6.97, 30.65], [-12.18, 1.65, 30.15], [-4.83, 5.71, 41.54], [-10.69, -4.06, 40.76], [-12.57, -2.33, 38.85], [-9.58, -2.91, 37.99], [-4.83, 5.71, 36.14], [-10.69, -4.06, 35.23], [-12.58, -2.34, 33.36], [-9.6, -2.9, 32.48], [-4.77, 5.67, 30.39], [-10.65, -4.15, 29.74], [-3.27, -0.04, 41.54], [-5.6, 8.58, 40.76], [-2.17, 1.11, 38.85], [-13.34, 0.54, 37.99], [-3.28, -0.03, 36.14], [-5.61, 8.58, 35.23], [-2.18, 1.09, 33.41], [-13.33, 0.52, 32.63], [-3.29, -0.08, 30.6], [-5.57, 8.58, 30.1], [-7.04, 3.41, 41.54], [-4.05, 2.83, 40.76], [-5.93, 4.56, 38.85], [-2.95, 3.99, 37.99], [-7.04, 3.41, 36.14], [-4.05, 2.84, 35.23], [-5.91, 4.55, 33.34], [-2.93, 3.98, 32.53], [-7.01, 3.46, 30.36], [-3.94, 2.82, 29.82]], "largest_force_eV_per_A": 0.014}, "run_times": ["structure search with the learned potential PET-MAD and D3 (272 atoms): 614 s on 16 vCPUs (AMD EPYC).", "r²SCAN+rVV10 potentials and edges of a bulk crystal in our DFT code (24 atoms): 6 s on 16 vCPUs (AMD EPYC).", "HSE06 band edges of a bulk crystal in our DFT code (24 atoms): 12 s on 16 vCPUs (AMD EPYC).", "r²SCAN+rVV10 relaxation of a slab in our DFT code, 3 runs (80 to 272 atoms): 50 to 726 s each on 16 vCPUs (Intel Xeon).", "r²SCAN+rVV10 single point of a slab in our DFT code (272 atoms): 533 s on 60 vCPUs (Intel Xeon).", "r²SCAN+rVV10 single point of a slab in our DFT code, 2 runs (80 to 192 atoms): 101 to 361 s each on 16 vCPUs (Intel Xeon)."]}